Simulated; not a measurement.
{"material": "F-43m AlSb(110) on R-3m KErTe₂(10-14)", "family": "junctions of semiconductors and insulators", "design": {"substrate": "KErTe2", "film": "AlSb", "fit": 1}, "method": "One abrupt interface between two stoichiometric slabs in vacuum, at 0 K, with the film strained to the substrate. Indices are on the axes of each space group's standard setting. Each crystal was relaxed beforehand in r²SCAN+rVV10 in VASP. The learned potential PET-MAD ranked its faces and endings, and with D3 chose the arrangement, and but for magnetic metals and some other magnets set the film's thinning and inner displacements and each slab's far face, which DFT holds as they are. r²SCAN+rVV10 in our DFT code (PAW, 480 eV, dipole correction) relaxed up to 6 Å on each side of the interface, and the same atoms of each slab alone, for up to three pairs of endings. The values are those of the pair with the highest work of separation less the cost of its two cuts, which is the potential's less what the bare slabs gain in DFT. Band edges are those of the unstrained bulk crystals in HSE06, plus any spin–orbit shift from r²SCAN in VASP, lined up by the atoms' potentials in each slab's middle, and followed to the interface along any field there.", "check_against_measurements": {"summary": "The valence offsets were compared with published measurements on 103 pairs, whatever face was measured, and the conduction offsets on 40, many of them derived from measured gaps. They were 0.91 and 0.93 eV off (root mean square). Half of the valence offsets were within 0.38 eV, but 19 missed by over 1 eV, and the worst by 3.9 eV. Sorted afterwards, those with a face that is said to be made neutral by a partly filled plane, or with a warning of a field, did no better than predicting no change, and those with a gap of over 6 eV were about 1.2 eV off. The work and the dipole are unchecked. About a fifth of the library was added after this comparison: most of its magnets, ordered alloys and semimetals, every crystal of over 24 atoms, and those with Pr, Nd or a noble gas.", "properties": {"valence offset": {"bar": "missed, with a mean error in a change of 0.92 eV, against a bar of 0.35 and 1.76 for predicting no change", "least_change_taken_as_resolved": "0.95 eV"}, "conduction offset": {"bar": "missed, with a mean error in a change of 0.70 eV, against a bar of 0.35 and 1.42 for predicting no change", "least_change_taken_as_resolved": "0.95 eV"}}}, "known_limit": "Where our DFT code holds a lanthanide's 4f shell in the core, it uses pslibrary's PAW files with an added f projector. That projector was set by agreement with VASP, so a repeat in VASP isn't wholly independent. Our DFT code often warns that a k-mesh, which is shifted off Γ, lacks the crystal's symmetry. For 107 bulk crystals with that warning, the HSE06 gaps were within 0.1 eV of VASP's. Its effect on the slabs is untested.", "warnings": ["The 4f electrons of Er are held in the core, as for a trivalent atom, by pslibrary's PAW files with an added f projector that was set by agreement with VASP.", "Nothing tests how far the two crystals would react in time, or whether this interface could be grown. Other faces, endings or oxygen contents can give very different values."], "substrate": {"formula": "KErTe2", "space_group": "R-3m", "lattice_lengths_A": [4.428, 4.428, 24.321], "face": "(10-14)", "cells_in_the_ending": 1, "outer_planes_before_relaxing": "KErTe, Te at 0.3 Å", "on_the_relaxed_bare_face": "each element's outermost atom lies at a depth of 0.0 Å for Te, 0.1 Å for K and 0.5 Å for Er", "hse06_gap_eV": 1.65, "r2scan_rvv10_gap_without_spin_orbit_coupling_eV": 1.6, "spin_orbit_coupling_included": true, "bare_ionisation_energy_eV": 4.56, "bare_electron_affinity_eV": 2.92}, "film": {"formula": "AlSb", "space_group": "F-43m", "lattice_lengths_A": [6.165, 6.165, 6.165], "face": "(110)", "cells_in_the_ending": 1, "outer_planes_before_relaxing": "AlSb, AlSb at 2.2 Å", "on_the_relaxed_bare_face": "each element's outermost atom lies at a depth of 0.0 Å for Sb and 0.8 Å for Al", "note": "The lattice lengths are the unstrained crystal's, and the bare levels the strained film's.", "hse06_gap_eV": 1.55, "r2scan_rvv10_gap_without_spin_orbit_coupling_eV": 1.45, "spin_orbit_coupling_included": true, "bare_ionisation_energy_eV": 5.19, "bare_electron_affinity_eV": 3.64}, "fit": "3 cells of AlSb(110) on 2 of KErTe₂(10-14), with [1-10] along [1-210], in 84.9 Å² and 114 atoms; the film is strained by +3.6% and +1.6% in the plane and −1.7% along its normal", "values": {"valence_offset_eV": 0.47, "conduction_offset_eV": 0.38, "work_of_separation_J_per_m2": 0.55, "shortest_distance_across_A": 2.74, "interface_dipole_eV": 1.1, "alignment": "staggered (type II), with the lower conduction edge in KErTe₂ and the higher valence edge in AlSb"}, "standard_errors": {}, "definitions": {"valence_offset_eV": "The film's valence edge less the substrate's.", "conduction_offset_eV": "The film's conduction edge less the substrate's.", "work_of_separation_J_per_m2": "The energy to part the interface into two relaxed slabs, with the film still strained.", "shortest_distance_across_A": "The shortest distance between an atom of the substrate and one of the film.", "interface_dipole_eV": "How far joining raises the film's levels against the substrate's, from where a common vacuum level puts them."}, "search": ["the learned potential PET-MAD, with D3's dispersion, relaxed 32 placings, and has a work of separation of 0.54 J/m² for this one", "KErTe₂ ends, before relaxing and in one cell of its face, in KErTe, Te at 0.3 Å", "AlSb ends, before relaxing and in one cell of its face, in AlSb, AlSb at 2.2 Å", "the potential has no spin, and was given Y in place of Er"], "other_endings": [], "bonding": "shortest distance across 2.74 Å (Al–Te, the film's atom first); contacts within 1.17 times their covalent radii and 0.7 Å of both atoms' shortest: Al–Te 3.5 per nm² at 2.74–2.98 Å, Sb–Er 2.4 per nm² at 3.06–3.07 Å, Sb–K 2.4 per nm² at 3.17–3.69 Å", "structure": {"cell_A": [[4.428, 0.0, 0.0], [0.0, 19.17, 0.0], [0.0, 0.0, 56.0]], "symbols": "Te K Er Te Te K Er Te Te K Er Te Te K Er Te Te K Er Te Te K Er Te Te K Er Te Te K Er Te Te K Er Te Te K Er Te Te K Er Te Te K Er Te Al Sb Al Sb Al Sb Al Sb Al Sb Al Sb Al Sb Al Sb Al Sb Al Sb Al Sb Al Sb Al Sb Al Sb Al Sb Al Sb Al Sb Al Sb Al Sb Al Sb Al Sb Al Sb Al Sb Al Sb Al Sb Al Sb Al Sb Al Sb Al Sb Al Sb Al Sb Al Sb Al Sb", "substrate_atoms": 48, "positions_from_the_learned_potential_A": [[0.0, 1.96, 7.51], [2.22, 8.83, 7.65], [2.21, 3.94, 8.02], [4.43, 6.11, 7.9], [2.21, 4.01, 11.0], [0.0, 1.35, 10.99], [4.43, 6.19, 11.01], [2.21, 8.3, 11.18], [0.0, 6.12, 14.13], [2.21, 3.45, 14.3], [2.21, 8.24, 14.3], [4.43, 0.77, 14.48], [2.21, 8.17, 17.37], [4.43, 5.49, 17.55], [4.43, 0.7, 17.55], [2.21, 2.82, 17.72], [0.0, 0.59, 20.59], [2.23, 7.45, 20.84], [2.22, 2.68, 20.75], [0.01, 4.88, 20.94], [2.22, 2.4, 23.71], [0.01, 0.34, 25.21], [0.01, 4.46, 23.98], [2.22, 6.56, 24.63], [0.0, 11.54, 7.51], [2.22, 18.42, 7.65], [2.21, 13.52, 8.02], [4.43, 15.69, 7.9], [2.21, 13.6, 11.0], [0.0, 10.93, 10.99], [4.43, 15.78, 11.01], [2.21, 17.89, 11.18], [0.0, 15.7, 14.13], [2.21, 13.03, 14.3], [2.21, 17.82, 14.3], [4.43, 10.36, 14.48], [2.21, 17.75, 17.37], [4.43, 15.08, 17.55], [4.43, 10.29, 17.55], [2.21, 12.4, 17.72], [0.0, 10.23, 20.68], [2.22, 17.24, 20.79], [2.21, 12.37, 20.89], [0.0, 14.5, 21.06], [2.21, 12.53, 24.32], [0.04, 9.29, 23.87], [4.43, 14.76, 24.16], [2.21, 16.98, 24.16], [2.2, 17.28, 47.72], [4.41, 16.02, 48.49], [4.42, 14.57, 46.23], [2.2, 13.0, 46.14], [2.2, 17.71, 44.01], [4.42, 16.14, 44.03], [4.41, 14.53, 41.88], [2.2, 12.96, 41.88], [2.2, 17.72, 39.73], [4.41, 16.15, 39.74], [4.41, 14.53, 37.59], [2.2, 12.96, 37.59], [2.2, 17.72, 35.45], [4.41, 16.15, 35.45], [4.41, 14.53, 33.31], [2.2, 12.96, 33.31], [2.2, 17.8, 31.07], [4.41, 16.24, 31.23], [4.42, 14.39, 29.34], [2.2, 12.92, 29.13], [2.21, 17.11, 26.94], [4.42, 15.7, 27.11], [2.2, 10.89, 47.72], [4.41, 9.63, 48.49], [4.42, 8.18, 46.23], [2.2, 6.61, 46.14], [2.2, 11.32, 44.01], [4.42, 9.75, 44.03], [4.41, 8.14, 41.88], [2.2, 6.57, 41.88], [2.2, 11.33, 39.73], [4.41, 9.76, 39.74], [4.41, 8.14, 37.59], [2.2, 6.57, 37.59], [2.2, 11.33, 35.45], [4.41, 9.76, 35.45], [4.41, 8.14, 33.31], [2.2, 6.57, 33.31], [2.2, 11.29, 31.22], [4.42, 9.79, 31.26], [4.42, 8.27, 29.09], [2.2, 6.74, 29.12], [2.19, 11.29, 27.0], [4.4, 9.83, 26.98], [2.2, 4.5, 47.72], [4.41, 3.24, 48.49], [4.42, 1.79, 46.23], [2.2, 0.22, 46.14], [2.2, 4.93, 44.01], [4.42, 3.36, 44.03], [4.41, 1.75, 41.88], [2.2, 0.18, 41.88], [2.2, 4.94, 39.73], [4.41, 3.37, 39.74], [4.41, 1.75, 37.59], [2.2, 0.18, 37.59], [2.2, 4.94, 35.45], [4.41, 3.37, 35.45], [4.41, 1.75, 33.31], [2.2, 0.18, 33.31], [2.2, 4.94, 31.13], [4.42, 3.32, 31.11], [4.42, 1.77, 28.88], [2.21, 0.13, 28.72], [2.22, 5.16, 27.0], [0.0, 3.61, 26.94]], "relaxed_positions_A": [[0.0, 1.96, 7.51], [2.22, 8.83, 7.65], [2.21, 3.94, 8.02], [4.43, 6.11, 7.9], [2.21, 4.01, 11.0], [0.0, 1.35, 10.99], [4.43, 6.19, 11.01], [2.21, 8.3, 11.18], [0.0, 6.12, 14.13], [2.21, 3.45, 14.3], [2.21, 8.24, 14.3], [4.43, 0.77, 14.48], [2.21, 8.17, 17.37], [4.43, 5.49, 17.55], [4.43, 0.7, 17.55], [2.21, 2.82, 17.72], [0.0, 0.62, 20.55], [2.22, 7.45, 20.81], [2.22, 2.69, 20.72], [0.0, 4.85, 20.94], [2.22, 2.36, 23.64], [0.0, 0.32, 25.17], [0.01, 4.38, 23.95], [2.22, 6.45, 24.6], [0.0, 11.54, 7.51], [2.22, 18.42, 7.65], [2.21, 13.52, 8.02], [4.43, 15.69, 7.9], [2.21, 13.6, 11.0], [0.0, 10.93, 10.99], [4.43, 15.78, 11.01], [2.21, 17.89, 11.18], [0.0, 15.7, 14.13], [2.21, 13.03, 14.3], [2.21, 17.82, 14.3], [4.43, 10.36, 14.48], [2.21, 17.75, 17.37], [4.43, 15.08, 17.55], [4.43, 10.29, 17.55], [2.21, 12.4, 17.72], [-0.0, 10.26, 20.66], [2.22, 17.25, 20.79], [2.21, 12.38, 20.86], [-0.0, 14.48, 21.07], [2.21, 12.55, 24.29], [0.04, 9.17, 23.82], [4.42, 14.73, 24.15], [2.21, 16.95, 24.14], [2.2, 17.28, 47.72], [4.42, 16.02, 48.49], [4.43, 14.57, 46.23], [2.21, 13.01, 46.14], [2.21, 17.72, 44.01], [4.42, 16.14, 44.03], [4.42, 14.53, 41.88], [2.2, 12.96, 41.88], [2.21, 17.72, 39.73], [4.42, 16.15, 39.73], [4.42, 14.53, 37.59], [2.2, 12.96, 37.59], [2.21, 17.72, 35.45], [4.42, 16.15, 35.45], [4.42, 14.53, 33.31], [2.2, 12.96, 33.31], [2.21, 17.8, 31.07], [4.42, 16.24, 31.23], [4.42, 14.39, 29.33], [2.2, 12.92, 29.14], [2.21, 17.09, 26.93], [4.42, 15.67, 27.07], [2.2, 10.89, 47.72], [4.42, 9.63, 48.49], [4.43, 8.18, 46.23], [2.21, 6.62, 46.14], [2.21, 11.33, 44.01], [4.42, 9.75, 44.03], [4.42, 8.14, 41.88], [2.2, 6.57, 41.88], [2.21, 11.33, 39.73], [4.42, 9.76, 39.73], [4.42, 8.14, 37.59], [2.2, 6.57, 37.59], [2.21, 11.33, 35.45], [4.42, 9.76, 35.45], [4.42, 8.14, 33.31], [2.2, 6.57, 33.31], [2.2, 11.28, 31.23], [4.42, 9.78, 31.24], [4.42, 8.28, 29.05], [2.2, 6.74, 29.08], [2.2, 11.3, 27.0], [4.41, 9.85, 26.92], [2.2, 4.5, 47.72], [4.42, 3.24, 48.49], [4.43, 1.79, 46.23], [2.21, 0.23, 46.14], [2.21, 4.94, 44.01], [4.42, 3.36, 44.03], [4.42, 1.75, 41.88], [2.2, 0.18, 41.88], [2.21, 4.94, 39.73], [4.42, 3.37, 39.73], [4.42, 1.75, 37.59], [2.2, 0.18, 37.59], [2.21, 4.94, 35.45], [4.42, 3.37, 35.45], [4.42, 1.75, 33.31], [2.2, 0.18, 33.31], [2.2, 4.96, 31.12], [4.42, 3.33, 31.1], [4.42, 1.77, 28.87], [2.21, 0.12, 28.72], [2.21, 5.12, 26.99], [-0.0, 3.58, 26.9]], "largest_force_eV_per_A": 0.022}, "run_times": ["structure search with the learned potential PET-MAD and D3 (114 atoms): 179 s on 16 vCPUs (AMD EPYC).", "r²SCAN+rVV10 potentials and edges of a bulk crystal in our DFT code, 2 runs (2 to 4 atoms): 7 to 8 s each on 16 vCPUs (AMD EPYC).", "HSE06 band edges of a bulk crystal in our DFT code (4 atoms): 27 s on 16 vCPUs (AMD EPYC).", "HSE06 band edges of a bulk crystal in our DFT code (2 atoms): 15 s on 16 vCPUs (AMD EPYC).", "r²SCAN+rVV10 relaxation of a slab in our DFT code, 3 runs (48 to 114 atoms): 36 to 315 s each on 16 vCPUs (AMD EPYC).", "r²SCAN+rVV10 single point of a slab in our DFT code, 3 runs (48 to 114 atoms): 43 to 267 s each on 16 vCPUs (AMD EPYC, Intel Xeon)."]}